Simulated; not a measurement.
{"film": "amorphous In–Ga–Zn oxide (In:Ga:Zn = 1:4:1)", "defect": "one F in place of an O", "method": "Plane-wave PAW DFT in our DFT code, at the one k-point (¼, ¼, ¼) and at the film's own fixed lattice. r²SCAN found the structures, with the middle of a smooth cutoff at 330 eV in the searches and then at 540 eV. HSE06, DD-PBE0 and HISS are single points at those structures, at 510 eV. DD-PBE0 has 1/ε∞ = 0.294 of exact exchange, by the film's calculated ε∞, and HISS is a double range-separated hybrid. An even number of electrons was relaxed without spin, and then tested for a lower magnetic state in r²SCAN, but not in the hybrids. \"HSE06, relaxed\" is no single point, but has each structure converged again in HSE06. At each charge DFT relaxed starting structures about the site. Where a first round of those gave a form of the wanted sort, with an even number of electrons, a learned potential proposed more. The lowest form of that sort was taken, which needn't be the lowest in the cell. Where hops were searched, it then settled, step by step, into any lower minimum that it reaches with its charge kept, either over less than 0.2 eV or, if that minimum is no hop away, by a way no higher than its lowest hop. The film wasn't annealed about it. At +1 it's the ion F⁻ at the chosen O's site, or within 2.5 Å of it. At −1, r²SCAN searched for a form that traps two further electrons on metals, of which one lies within 4.2 Å of that site or of the ion. Where there is none, or the level (+1/−1) lies over the conduction edge, it's a shallow donor as far as this search shows, and any such trap is at most metastable. Its starts had the ion at or beside its site, so that form and level are for an ion that has had no time to diffuse away. Parting into a neutral vacancy and a distant ion is often lower, and is estimated apart, where both were calculated. That adds the vacancy's formation energy to that of the added ion that is its cell's lowest in r²SCAN, with no interaction or barrier. Charge 0 wasn't searched, since all three traps of one electron that we tested gave it to the band in a larger cell. A hop moves the defect by over 1.5 Å, or changes which anions are bonded to each other. It keeps its charge all the way, and in r²SCAN has a barrier back of at least 0.15 eV. Ways on which the charge leaves for a band weren't aimed at, and don't count. A move of under 2.5 Å counts only if the ion both loses a metal and gains one. Changing places with an O was hardly searched. A hop may only cross the void that it's in, and leaving that can take several times as much, so the lowest doesn't show how mobile it is. Its hops were aimed at places between the film's atoms. Most leave its own site vacant, though an O may move in. Those by way of a second vacancy, which may be far lower, weren't searched. A hop's barrier is r²SCAN's highest saddle over the start, with no zero-point energy or correction for images. Where it has several, those within 0.1 eV of that one were tested too, and some lower ones, as where its prefactor is large. Its rate adds the waiting time over any of them that lengthens the wait by a quarter or more in some method. An untested one may still be the slowest. A rate is along that one way, and counts no time in any minimum but the start. A hop's end may fall further. A single hop may be undone, so these aren't the activation energies of diffusion. Rates are from harmonic transition-state theory with quantum modes and no thermal expansion, times Skodje and Truhlar's tunnelling factor for a parabolic barrier. A prefactor is one saddle's rate divided by exp(−barrier/kT), so it includes the zero-point energy, which the barrier leaves out. Every method's rate has r²SCAN's prefactor, in which any other mode within 15 cm⁻¹ of zero counts as 15. A hop is a site's lowest of its sort in r²SCAN, even where the defect would sooner ionise. A site has no value where none of that sort was converged, and may have none where its search suggests a lower one, so those that have one needn't be typical. Nor has it one in a method in which the hop is shallow, with a filled level at its start or a counted saddle over the conduction edge or within 0.3 eV of it. Of a site's hops that end with the same sort of bonds among anions, only the lowest counts, and none does where a lower way was left unjoined. Two sites that lead to one form and hop count once. Each quantity is over the sites that have it in all the methods shown, if there are at least four, and a method that lacks over a fifth of its sites isn't shown. Any groups are by the metals about the defect's anion at the start.", "film's_making": "The film is modelled by 8 cubic, periodic and stoichiometric cells of 174 atoms, with no surface and no hydrogen of their own. A learned potential cooled each from a melt, at 10 K/ps from 1,900 to 700 K, at no pressure. r²SCAN relaxed the cells to zero pressure, though a cube keeps a shear stress of about 1 GPa, and aged them: it put a vacancy (neutral, and +2) or a proton at each O, or a hydride beside each metal atom, relaxed, undid that and relaxed again, and kept any form that was over 0.04 eV lower with no O–O or metal–metal bond. A wider search can still find lower ones. A sputtered or ALD film isn't made so, and its structure may differ.", "known_errors": {"hops": "At 14 sites of seven such defects in two compositions, r²SCAN's search was repeated with about twice the starts and paths. Two, of F and Cl in an O's place, found lower starts and hadn't ended. Of the others' 14 lowest barriers, eight stayed within 0.05 eV, and six fell, by 3 to 23%, so a lower hop is often missed. Converged again in cells four times as large, in r²SCAN at the lower cutoff, 13 barriers moved by 0.06 eV (root mean square; 4% of their mean), and one of them by about 20%. Another, which moves 26 atoms, didn't converge there. At the same structures, 94 r²SCAN barriers, none of them O₂'s, differed in VASP by 0.05 eV (root mean square; 4% of their mean), and the oxide ion's by 9%. Against the RPA at the same structures, 131 barriers of F, Cl, N₂ and the oxide ion differed by 8% in r²SCAN, 4% in HSE06, 5% in DD-PBE0 and 14% in HISS (root mean squares, over their mean of 1.3 eV). These defects' prefactors weren't tested, and nor was the harmonic approximation."}, "lab_check": {"hops": "We know of no measured barrier or rate that is surely this defect's, so these values are unchecked."}, "density_g/cm³": 5.53, "sites": "16 in 8 cells, each an O that was chosen at random, apart from its cell's others", "of_which_are_in_a_lower_form_of_their_cell,_to_which_the_defect_led,_and_needn't_be_typical": 1, "sites_at_which_a_hop_was_found,_by_charge": {"+1": 16}, "the barrier of the lowest hop found at charge +1 (F moves to another place), in eV": {"sites": 15, "mean": {"r²SCAN": 1.59, "HSE06": 1.6, "DD-PBE0": 1.62, "HISS": 1.68, "HSE06, relaxed": 1.6}, "standard_deviation": {"r²SCAN": 0.55, "HSE06": 0.58, "DD-PBE0": 0.59, "HISS": 0.63, "HSE06, relaxed": 0.58}, "least": {"r²SCAN": 0.57, "HSE06": 0.41, "DD-PBE0": 0.37, "HISS": 0.3, "HSE06, relaxed": 0.42}, "most": {"r²SCAN": 2.42, "HSE06": 2.43, "DD-PBE0": 2.44, "HISS": 2.48, "HSE06, relaxed": 2.43}}, "log10 of the rate per second of the lowest hop found at charge +1 (F moves to another place), at 100 °C": {"sites": 15, "mean": {"r²SCAN": -8.9, "HSE06": -9.1, "DD-PBE0": -9.2, "HISS": -10.1, "HSE06, relaxed": -9.0}, "standard_deviation": {"r²SCAN": 7.1, "HSE06": 7.5, "DD-PBE0": 7.6, "HISS": 8.0, "HSE06, relaxed": 7.4}}, "log10 of the rate per second of the lowest hop found at charge +1 (F moves to another place), at 250 °C": {"sites": 15, "mean": {"r²SCAN": -2.7, "HSE06": -2.8, "DD-PBE0": -2.9, "HISS": -3.5, "HSE06, relaxed": -2.8}, "standard_deviation": {"r²SCAN": 5.0, "HSE06": 5.3, "DD-PBE0": 5.4, "HISS": 5.7, "HSE06, relaxed": 5.2}}, "log10 of the rate per second of the lowest hop found at charge +1 (F moves to another place), at 400 °C": {"sites": 15, "mean": {"r²SCAN": 0.7, "HSE06": 0.6, "DD-PBE0": 0.5, "HISS": 0.1, "HSE06, relaxed": 0.7}, "standard_deviation": {"r²SCAN": 3.8, "HSE06": 4.0, "DD-PBE0": 4.1, "HISS": 4.3, "HSE06, relaxed": 4.0}}}